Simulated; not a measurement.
{"reaction": "Al(CH3)3 + (CH3)2NNH2 → Al(CH3N(CH3)NH)(CH3)2 + CH4", "what": "Protolysis in the gas: the CH3N(CH3)NH of (CH3)2NNH2 takes the place of CH3 on Al, and that leaves with its H.", "about": "One reaction of two uncharged molecules in the gas. The first is a precursor for atomic layer or chemical vapour deposition, a fragment of one or the product of its earlier exchanges, and the other a co-reactant, etchant, by-product or radical that it may meet. Such reactions run where doses overlap, and are only analogues of those on a surface. The reaction was listed by rule, so the same pair may react faster in another way, and its molecules may never have been made. Each is taken as a monomer, though some, such as BH3 and many of Al's, dimerise. Formulas show which atoms are joined, and no multiple bonds.", "method": {"program": "PySCF 2.15.1, in Gaussian basis sets with density fitting. Elements beyond Kr have scalar-relativistic core potentials, and lighter ones no relativity.", "search": "The learned potential OrbMol-v2 searched each molecule's shapes, conformers and spins. It sought the path from random guesses with the bonds half made, and by drawing the free molecules together, and followed each saddle down on both sides. Isomers of one complex are taken to interconvert freely.", "structures": "The lowest few forms of each molecule and the lowest path's saddles were relaxed in ωB97X-D3(BJ), in def2-TZVP with def2-SVP on C and H. So were that path's intermediates, and the reactants' complex and the deepest one where the potential binds them by over 34 kJ/mol, in one whole spin. That functional also gave the harmonic vibrations (by finite differences), the dipoles, the Mayer bond orders and the Hirshfeld charges, whose free atoms are spherical, spin-restricted Hartree–Fock ones.", "energies": "Single points on those structures in def2-TZVPD, with no counterpoise correction. ωB97M-V is the main method, and each molecule has the spin that is lowest in it. Open shells are unrestricted, and so is a singlet saddle, pair's complex or molecule with a partly filled d shell, where ωB97X-D3(BJ) finds that lower. Those states were tested for stability only in that functional, from which the others start. The d⁰ molecules of Cr, Ru and Os were tested too, unless a doubt says otherwise, but are taken as open shells only where all four functionals prefer that by 8 kJ/mol or more, since exact exchange favours it. Other singlet molecules are restricted and untested. r²SCAN has no exact exchange, and usually puts barriers too low. Spin–orbit coupling is left out, but for the levels of free O, OH and halogen atoms, which are from separate first-order PBE0 runs in our DFT code.", "CCSD(T)": "On restricted Hartree–Fock orbitals with a frozen core, in def2-TZVPP, plus MP2's change on going to def2-QZVPP. It isn't extrapolated to a complete basis. Transition metals' outer s and p shells, and the d shells of Ga to Br and In to I, are correlated in these valence bases with no counterpoise correction, which overbinds their saddles and complexes (by up to 26 kJ/mol, or 39%, in a few tests in MP2).", "thermal_terms": "Ideal gases at 1 bar, of rigid rotors with unscaled harmonic vibrations, each in one conformer. The entropy of modes under about 100 cm⁻¹ is damped by Grimme's formula. All the methods share these terms.", "rates": "Transition-state theory from the free reactants over each saddle, with Eckart's tunnelling. That is in series with their meeting, as hard spheres 5 Å across, and with the products' parting, by detailed balance with such a meeting (or for a single product, with its falling apart at kT/h). They're forward rates, in the limit of high pressure, with any complex in a steady state. An error of 10 kJ/mol changes one eightfold at 300 °C. The shared entropies' error can be tenfold too, and isn't in the spread."}, "known_errors": ["Against measurements on small molecules, ωB97M-V missed three of our five marks. Its reaction enthalpies are off by 7 kJ/mol on average (8%) in 27 cases with no transition metal, which passed, and by 20 (24%) in 14 with one, which missed. Its 16 rates of abstraction are off threefold on average, which passed. Its 12 other rates are off twentyfold, and their changes between like cases by 106%, which missed. The worst are its only two of transition metals: Ti(NMe2)4 with NH3 is ten million times too slow, for no known reason, and Fe(CO)4 with H2, which changes spin, 20,000 times too fast. Its 20 activation energies are off by 7 kJ/mol (42%), which missed. In that order CCSD(T), which lacks that Ti case, is off by 6%, 16%, elevenfold, eightfold and 21%. Four more cases have no calculated rate. Nearly all the rates are of silanes and germanes, and none is of Mo, W, Ru, Rh or Ir, nor of an exchange between centres, a silylation, an addition to an oxo or a transfer of O.", "In 47 random cases with a rate, most of them small, a separate search from other random starts gave one over ten times higher in 1 (2%), by 300,000 times, and over ten times lower in 2.", "DFT refines only the potential's lowest saddle for a stage, unless that fails. "], "molecules": {"Al(CH3)3": {"spin": "singlet", "reacting_bonds": ["Al–C 1.96 Å, order 1.05"], "dipole_D": 0.01, "symmetry_number": 6}, "(CH3)2NNH2": {"spin": "singlet", "reacting_bonds": ["H–N 1.01 Å, order 0.99"], "dipole_D": 1.7, "symmetry_number": 1}, "Al(CH3N(CH3)NH)(CH3)2": {"spin": "singlet", "reacting_bonds": ["Al–N 1.84 Å, order 0.86; summed over that group's 2 donor atoms, 1.35"], "charges_e": ["Al +0.50"], "dipole_D": 2.86, "symmetry_number": 1}, "CH4": {"spin": "singlet", "reacting_bonds": ["H–C 1.10 Å, order 1.00"], "dipole_D": 0.0, "symmetry_number": 12}}, "reaction_enthalpy_at_298_K_kJ_mol": {"ωB97M-V": -108.3, "PW6B95-D3(BJ)": -111.7, "PBE0-D3(BJ)": -103.6, "r²SCAN-D4": -113.3, "CCSD(T)": -114.8, "range": "11.2 kJ/mol, 10% of their mean size", "signs": "agree"}, "of_which_zero_point_kJ_mol": -0.9, "reaction_entropy_at_298_K_J_mol_K": -38.5, "ωB97M-V_reaction_free_energy_at_1_bar_kJ_mol": {"100 °C": -94.1, "200 °C": -90.6, "300 °C": -87.1, "400 °C": -83.6}, "paths": [{"whole_spin": "singlet", "tries": 128, "path": "The lowest found. A lower one may exist.", "stages": [{"saddle_between": "the reactants' complex and the products' complex, by descents on the potential, whose saddle is like this one", "imaginary_mode_cm-1": "1477i", "enthalpy_over_the_free_reactants_at_298_K_kJ_mol": {"ωB97M-V": 10.9, "PW6B95-D3(BJ)": 10.6, "PBE0-D3(BJ)": -1.7, "r²SCAN-D4": -10.0, "CCSD(T)": 11.5, "range": "21.5 kJ/mol, 240% of their mean size", "signs": "differ"}, "of_which_zero_point_kJ_mol": -4.1, "entropy_at_298_K_J_mol_K": -181.1, "parting": ["Al–C 2.17 Å, order 0.59", "H–N 1.33 Å, order 0.38"], "forming": ["Al–N 1.93 Å, order 0.62; summed over that group's 2 donor atoms, 0.66", "H–C 1.43 Å, order 0.45"], "other_bonds_between_the_two": ["Al–H 1.79 Å, order 0.17"], "charge_on_the_first_reactants_atoms_e": -0.04, "structure_Å": "Al 0.00 0.00 0.00; C 1.24 -1.19 0.93; H 1.94 -1.68 0.22; H 1.86 -0.65 1.66; H 0.72 -2.00 1.47; C -1.53 0.55 1.44; H -0.70 1.18 1.83; H -1.83 -0.08 2.29; H -2.34 1.25 1.20; C 0.55 1.58 -1.01; H 1.25 1.33 -1.83; H -0.32 2.09 -1.46; H 1.06 2.31 -0.37; C -1.60 -0.61 -3.07; H -2.19 -0.08 -3.84; H -1.54 -1.69 -3.35; H -0.59 -0.19 -3.06; N -2.22 -0.42 -1.77; C -3.59 -0.90 -1.74; H -3.65 -2.00 -1.92; H -4.03 -0.69 -0.75; H -4.18 -0.39 -2.50; N -1.45 -1.03 -0.75; H -1.70 -0.40 0.39; H -1.46 -2.05 -0.82"}], "lowest_complexes_found": [{"what": "the reactants' complex", "enthalpy_over_the_free_reactants_at_298_K_kJ_mol": {"ωB97M-V": -113.0, "PW6B95-D3(BJ)": -108.1, "PBE0-D3(BJ)": -109.2, "r²SCAN-D4": -113.9, "range": "5.8 kJ/mol, 5% of their mean size", "signs": "agree"}, "entropy_at_298_K_J_mol_K": -180.0, "parting": ["Al–C 1.98 Å, order 1.03", "H–N 1.02 Å, order 0.97"], "forming": ["Al–N 2.06 Å, order 0.45; summed over that group's 2 donor atoms, 0.49", "H–C 2.68 Å, order 0.00"], "charge_on_the_first_reactants_atoms_e": -0.33}]}], "rates": {"°C": [100, 200, 300, 400], "log10_rate_constant_cm3_per_molecule_and_s": {"ωB97M-V": [-16.9, -16.6, -16.3, -16.0], "PW6B95-D3(BJ)": [-16.9, -16.5, -16.3, -16.0], "PBE0-D3(BJ)": [-15.7, -15.6, -15.4, -15.3], "r²SCAN-D4": [-14.5, -14.6, -14.6, -14.6], "CCSD(T)": [-17.0, -16.6, -16.3, -16.1], "range": [2.5, 2.0, 1.7, 1.5]}, "ωB97M-V_log10_chance_per_collision": [-7.5, -7.2, -7.0, -6.8], "ωB97M-V_limited_at_300_°C_by": "a saddle", "ωB97M-V_tunnelling_factor_at_the_highest_saddle": [3.0, 2.0, 1.6, 1.4]}, "run_times": ["search over shapes, conformers and spins, with the learned potential OrbMol-v2, 4 runs (5 to 20 atoms): 9 to 79 s each on 4 vCPUs (AMD EPYC, Intel Xeon).", "ωB97X-D3(BJ) relaxations and vibrations, and single points in four functionals, in PySCF, 3 runs (5 to 13 atoms): 15 to 320 s each on 4 vCPUs (AMD EPYC).", "ωB97X-D3(BJ) relaxations and vibrations, and single points in four functionals, in PySCF (20 atoms): 922 s on 8 vCPUs (AMD EPYC).", "search for a reaction's path, with the learned potential OrbMol-v2, 2 runs (25 atoms): 614 to 951 s each on 16 vCPUs (AMD EPYC, Intel Xeon).", "ωB97X-D3(BJ) saddle search and vibrations, and single points in four functionals, in PySCF (25 atoms): 1,772 s on 8 vCPUs (AMD EPYC).", "ωB97X-D3(BJ) relaxation of a complex, its vibrations, and single points in four functionals, in PySCF (25 atoms): 1,734 s on 8 vCPUs (AMD EPYC).", "CCSD(T) in a triple-zeta basis, and MP2 in that and a quadruple-zeta one, in PySCF (25 atoms): 6,426 s on 32 vCPUs (AMD EPYC).", "CCSD(T) in a triple-zeta basis, and MP2 in that and a quadruple-zeta one, in PySCF, 2 runs (12 to 13 atoms): 357 to 398 s each on 8 vCPUs (AMD EPYC).", "CCSD(T) in a triple-zeta basis, and MP2 in that and a quadruple-zeta one, in PySCF (20 atoms): 2,968 s on 16 vCPUs (AMD EPYC).", "CCSD(T) in a triple-zeta basis, and MP2 in that and a quadruple-zeta one, in PySCF (5 atoms): 7 s on 4 vCPUs (AMD EPYC)."]}